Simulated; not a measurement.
{"material": "amorphous Al₄₃Y₂₇Si₁₆Ta₁₄ oxide", "family": "silicate, aluminate and oxynitride glasses", "design": {"Al": 43, "Mg": 0, "Sr": 0, "La": 0, "Y": 27, "Sc": 0, "Ta": 14, "Ti": 0, "nitrogen": 0}, "nominal_atomic_percent": {"Al": 15.81, "Y": 9.93, "Si": 5.88, "Ta": 5.15, "O": 63.23}, "method": "One small cell of this glass, which a learned potential quenched from the melt. r²SCAN in the DFT code relaxed the atoms without spin, in a cell whose volume the potential had set, and HSE06 was run on the result. A gap lies between a cell's highest filled and lowest empty levels at Γ, so tail and defect states count. The formation energy is from the elements' crystals and O₂ and N₂ molecules, with no correction. The quench is many orders of magnitude faster than any real melt's, and the glass has no hydrogen or pores, so a deposited film may be denser or lighter. This composition may crystallise or unmix when it is really melted.", "check_against_measurements": "None of these values has been checked against measurements.", "atoms_in_the_cell": {"Al": 14, "O": 51, "Si": 4, "Ta": 4, "Y": 8}, "shows_crystalline_order": false, "formation_energy_ev_per_atom": -3.256, "r2scan_gap_ev": 4.243, "hse06_gap_ev": 5.371, "relaxation": {"converged": true, "steps": 7, "energy_change_ev": -0.162, "largest_force_left_ev_per_angstrom": 0.033}, "structure_from_the_learned_potential": {"cubic_cell_side_angstrom": 10.141, "positions_angstrom": {"Al": [[8.573, 5.054, 7.307], [4.341, 8.234, 3.737], [8.711, 9.802, 9.398], [1.537, 9.713, 7.556], [2.47, 1.131, 10.101], [2.761, 5.562, 0.652], [1.791, 9.72, 4.304], [6.731, 7.618, 8.684], [3.663, 8.351, 9.063], [3.682, 1.409, 6.181], [0.316, 3.328, 0.691], [6.11, 0.188, 8.113], [6.961, 5.989, 4.757], [7.611, 2.794, 9.125]], "O": [[7.749, 6.125, 8.458], [6.759, 6.29, 1.23], [2.616, 5.554, 7.118], [3.534, 5.804, 4.787], [1.102, 4.9, 0.805], [5.96, 3.315, 9.019], [5.915, 1.711, 4.041], [5.058, 9.426, 9.15], [3.79, 5.727, 2.09], [0.334, 10.083, 3.288], [7.498, 0.996, 9.093], [3.898, 3.167, 5.802], [9.738, 0.003, 0.734], [7.773, 8.377, 10.055], [4.396, 8.222, 5.519], [5.197, 9.385, 2.675], [4.029, 1.91, 0.132], [4.971, 7.124, 8.284], [10.063, 2.365, 2.176], [2.369, 0.525, 1.603], [3.139, 0.704, 4.63], [5.337, 1.199, 6.874], [8.821, 3.589, 0.004], [6.31, 4.512, 3.876], [1.179, 2.29, 9.687], [2.876, 3.27, 3.262], [2.496, 8.04, 7.573], [2.278, 9.69, 9.311], [5.783, 6.988, 3.591], [8.018, 0.728, 2.498], [5.44, 3.544, 1.441], [8.157, 4.861, 5.594], [5.829, 5.767, 6.156], [8.886, 5.08, 2.541], [3.694, 4.502, 9.769], [9.868, 7.406, 2.091], [9.891, 10.029, 8.028], [2.942, 7.28, 0.167], [0.667, 5.562, 4.122], [2.292, 1.189, 7.263], [0.411, 7.203, 9.423], [0.997, 3.285, 5.564], [7.213, 8.959, 7.546], [8.208, 3.243, 7.52], [2.599, 8.438, 3.357], [7.438, 9.551, 4.518], [0.96, 9.433, 5.825], [9.8, 7.035, 6.679], [8.376, 7.078, 4.17], [0.122, 4.789, 7.926], [8.26, 1.954, 4.922]], "Si": [[9.625, 6.344, 3.309], [9.657, 0.775, 2.172], [7.329, 0.942, 4.026], [4.753, 3.349, 10.069]], "Ta": [[5.574, 5.297, 2.3], [4.177, 6.653, 6.493], [2.571, 4.173, 4.797], [1.032, 6.531, 7.799]], "Y": [[6.293, 3.182, 5.851], [7.131, 8.443, 2.348], [9.48, 3.614, 4.107], [0.417, 2.529, 7.593], [1.49, 8.625, 1.28], [8.922, 8.929, 6.038], [4.128, 1.38, 2.653], [8.933, 5.985, 0.357]]}}, "structure_relaxed_by_dft": {"cubic_cell_side_angstrom": 10.141, "positions_angstrom": {"Al": [[8.535, 4.951, 7.353], [4.31, 8.191, 3.734], [8.71, 9.78, 9.392], [1.539, 9.697, 7.572], [2.468, 1.128, 10.111], [2.77, 5.569, 0.65], [1.783, 9.736, 4.291], [6.758, 7.579, 8.638], [3.658, 8.357, 9.064], [3.681, 1.421, 6.163], [0.316, 3.33, 0.686], [6.098, 0.167, 8.094], [6.982, 5.993, 4.78], [7.609, 2.746, 9.156]], "O": [[7.763, 6.088, 8.461], [6.766, 6.302, 1.256], [2.588, 5.557, 7.032], [3.605, 5.813, 4.766], [1.102, 4.908, 0.788], [5.96, 3.284, 9.033], [5.906, 1.706, 4.017], [4.989, 9.498, 9.127], [3.833, 5.772, 2.066], [0.291, 10.082, 3.296], [7.48, 0.955, 9.101], [3.9, 3.185, 5.805], [9.726, 10.135, 0.729], [7.771, 8.347, 10.027], [4.316, 8.244, 5.528], [5.144, 9.366, 2.66], [4.017, 1.927, 0.197], [4.971, 7.155, 8.283], [10.09, 2.353, 2.168], [2.355, 0.522, 1.617], [3.131, 0.721, 4.609], [5.354, 1.202, 6.846], [8.822, 3.586, 0.002], [6.336, 4.52, 3.902], [1.19, 2.297, 9.685], [2.863, 3.358, 3.286], [2.482, 8.02, 7.587], [2.247, 9.689, 9.331], [5.804, 7.008, 3.609], [8.0, 0.768, 2.477], [5.458, 3.589, 1.44], [8.163, 4.839, 5.626], [5.848, 5.844, 6.176], [8.917, 5.044, 2.571], [3.694, 4.506, 9.767], [9.901, 7.363, 2.101], [9.885, 10.056, 8.017], [2.925, 7.283, 0.161], [0.703, 5.534, 4.141], [2.317, 1.178, 7.281], [0.386, 7.227, 9.404], [0.999, 3.28, 5.583], [7.207, 8.942, 7.518], [8.201, 3.169, 7.539], [2.568, 8.432, 3.347], [7.421, 9.547, 4.48], [0.97, 9.479, 5.827], [9.896, 7.119, 6.641], [8.414, 7.055, 4.194], [0.105, 4.793, 7.928], [8.236, 1.925, 4.94]], "Si": [[9.657, 6.309, 3.32], [9.644, 0.776, 2.158], [7.321, 0.94, 4.008], [4.748, 3.354, 10.086]], "Ta": [[5.59, 5.304, 2.321], [4.165, 6.68, 6.507], [2.572, 4.242, 4.828], [1.019, 6.528, 7.79]], "Y": [[6.291, 3.148, 5.83], [7.085, 8.423, 2.36], [9.5, 3.582, 4.121], [0.474, 2.515, 7.589], [1.493, 8.629, 1.273], [8.943, 8.973, 5.995], [4.106, 1.37, 2.645], [8.963, 5.999, 0.362]]}}, "run_times": ["a learned potential's quench at 7 K/ps in LAMMPS, 4 melts to a run, 4 runs (397 to 402 atoms): 2,937 to 3,969 s each on 4 vCPUs (AMD EPYC, Intel Xeon).", "a learned potential's quench of 6 small cells in LAMMPS (79 atoms): 187 s on 4 vCPUs (AMD EPYC).", "r²SCAN relaxation, 6 runs (79 to 81 atoms): 34 to 98 s each on 16 vCPUs (Intel Xeon).", "r²SCAN single point, 6 runs (79 to 81 atoms): 11 to 17 s each on 16 vCPUs (Intel Xeon).", "HSE06 single point, 6 runs (79 to 81 atoms): 19 to 41 s each on 16 vCPUs (Intel Xeon)."]}